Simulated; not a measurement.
{"material": "R-3m LaSb₅O₁₂(10-11) on P6₃mc InN(10-10)", "family": "junctions of semiconductors and insulators", "design": {"substrate": "InN", "film": "LaSb5O12", "fit": 1}, "method": "One abrupt interface between two stoichiometric slabs in vacuum, at 0 K, with the film strained to the substrate. Indices are on the axes of each space group's standard setting. Each crystal was relaxed beforehand in r²SCAN+rVV10 in VASP. The learned potential PET-MAD ranked its faces and endings, and with D3 chose the arrangement, and but for magnetic metals and some other magnets set the film's thinning and inner displacements and each slab's far face, which DFT holds as they are. r²SCAN+rVV10 in our DFT code (PAW, 480 eV, dipole correction) relaxed up to 6 Å on each side of the interface, and the same atoms of each slab alone, for up to three pairs of endings. The values are those of the pair with the highest work of separation less the cost of its two cuts, which is the potential's less what the bare slabs gain in DFT. Band edges are those of the unstrained bulk crystals in HSE06, plus any spin–orbit shift from r²SCAN in VASP, lined up by the atoms' potentials in each slab's middle, and followed to the interface along any field there.", "check_against_measurements": {"summary": "The valence offsets were compared with published measurements on 103 pairs, whatever face was measured, and the conduction offsets on 40, many of them derived from measured gaps. They were 0.91 and 0.93 eV off (root mean square). Half of the valence offsets were within 0.38 eV, but 19 missed by over 1 eV, and the worst by 3.9 eV. Sorted afterwards, those with a face that is said to be made neutral by a partly filled plane, or with a warning of a field, did no better than predicting no change, and those with a gap of over 6 eV were about 1.2 eV off. The work and the dipole are unchecked. About a fifth of the library was added after this comparison: most of its magnets, ordered alloys and semimetals, every crystal of over 24 atoms, and those with Pr, Nd or a noble gas.", "properties": {"valence offset": {"bar": "missed, with a mean error in a change of 0.92 eV, against a bar of 0.35 and 1.76 for predicting no change", "least_change_taken_as_resolved": "0.95 eV"}, "conduction offset": {"bar": "missed, with a mean error in a change of 0.70 eV, against a bar of 0.35 and 1.42 for predicting no change", "least_change_taken_as_resolved": "0.95 eV"}}}, "warnings": ["Nothing tests how far the two crystals would react in time, or whether this interface could be grown. Other faces, endings or oxygen contents can give very different values."], "caution": "Some of these results are doubtful; see the notes after them.", "substrate": {"formula": "InN", "space_group": "P6_3mc", "lattice_lengths_A": [3.54, 3.54, 5.723], "face": "(10-10)", "cells_in_the_ending": 1, "outer_planes_before_relaxing": "InN, InN at 1.0 Å", "on_the_relaxed_bare_face": "each element's outermost atom lies at a depth of 0.0 Å for N and 0.3 Å for In", "hse06_gap_eV": 0.68, "r2scan_rvv10_gap_without_spin_orbit_coupling_eV": 0.04, "spin_orbit_coupling_included": true, "bare_ionisation_energy_eV": 5.9, "bare_electron_affinity_eV": 5.21}, "film": {"formula": "LaSb5O12", "space_group": "R-3m", "lattice_lengths_A": [7.285, 7.285, 16.403], "face": "(10-11)", "cells_in_the_ending": 2, "outer_planes_before_relaxing": "SbO₂, Sb₂ at 1.2 Å, O₄ at 1.7 Å, O₆ at 2.4 Å", "on_the_relaxed_bare_face": "each element's outermost atom lies at a depth of 0.0 Å for O, 0.4 Å for Sb and 3.5 Å for La", "note": "The lattice lengths are the unstrained crystal's, and the bare levels the strained film's.", "hse06_gap_eV": 4.7, "r2scan_rvv10_gap_without_spin_orbit_coupling_eV": 3.91, "spin_orbit_coupling_included": true, "bare_ionisation_energy_eV": 8.25, "bare_electron_affinity_eV": 3.54}, "fit": "2 cells of LaSb₅O₁₂(10-11) on 4 of InN(10-10), with [01-1-1] along [1-21-3], in 81.0 Å² and 272 atoms; the film is strained by −2.3% and −2.8% in the plane and +1.7% along its normal", "values": {"valence_offset_eV": -0.96, "conduction_offset_eV": 3.06, "work_of_separation_J_per_m2": 0.91, "shortest_distance_across_A": 2.16, "interface_dipole_eV": 1.39, "alignment": "straddling (type I), with the lower conduction edge in InN and the higher valence edge in InN"}, "standard_errors": {}, "definitions": {"valence_offset_eV": "The film's valence edge less the substrate's.", "conduction_offset_eV": "The film's conduction edge less the substrate's.", "work_of_separation_J_per_m2": "The energy to part the interface into two relaxed slabs, with the film still strained.", "shortest_distance_across_A": "The shortest distance between an atom of the substrate and one of the film.", "interface_dipole_eV": "How far joining raises the film's levels against the substrate's, from where a common vacuum level puts them."}, "search": ["the learned potential PET-MAD, with D3's dispersion, relaxed 32 placings, and has a work of separation of 0.85 J/m² for this one", "InN ends, before relaxing and in one cell of its face, in InN, InN at 1.0 Å", "LaSb₅O₁₂(10-11) is made neutral by a partly filled outer plane, and ends, before relaxing and in 2 cells of its face, in SbO₂, Sb₂ at 1.2 Å, O₄ at 1.7 Å, O₆ at 2.4 Å"], "other_endings": [], "bonding": "shortest distance across 2.16 Å (Sb–N, the film's atom first); contacts within 1.17 times their covalent radii and 0.7 Å of both atoms' shortest: Sb–N 2.5 per nm² at 2.16–2.17 Å, O–In 4.9 per nm² at 2.17–2.38 Å", "structure": {"cell_A": [[3.54, 5.723, 0.0], [-10.621, 5.723, 0.0], [0.0, 0.0, 64.0]], "symbols": "In N In N In N In N In N In N In N In N In N In N In N In N In N In N In N In N In N In N In N In N In N In N In N In N In N In N In N In N In N In N In N In N In N In N In N In N In N In N In N In N In N In N In N In N In N In N In N In N In N In N In N In N In N In N In N In N In N In N In N In N In N In N In N In N O O Sb Sb Sb O O O O O O O O O O La Sb Sb La Sb Sb O O O O O O O O O O Sb Sb O O Sb Sb O O Sb Sb O O O O O O O O O O La Sb Sb La Sb Sb O O O O O O O O O O Sb Sb O O Sb Sb O O Sb Sb O O O O O O O O O O La Sb Sb La Sb Sb O O O O O O O O O O Sb Sb O O Sb Sb O O Sb Sb O O O O O O O O O O La Sb Sb La Sb Sb O O O O O O O O O O Sb Sb Sb O O", "substrate_atoms": 128, "positions_from_the_learned_potential_A": [[-5.31, 5.55, 7.98], [-5.31, 9.26, 7.69], [-7.08, 8.6, 8.62], [-7.08, 6.45, 8.71], [-3.54, 5.71, 10.81], [-3.54, 9.28, 10.74], [-5.31, 8.61, 11.76], [-5.31, 6.44, 11.77], [-5.31, 5.73, 13.81], [-5.31, 9.29, 13.81], [-7.08, 8.6, 14.84], [-7.08, 6.43, 14.84], [-3.54, 5.73, 16.88], [-3.54, 9.29, 16.88], [-5.31, 8.6, 17.9], [-5.31, 6.43, 17.9], [-5.31, 5.73, 19.95], [-5.31, 9.29, 19.95], [-7.08, 8.6, 20.97], [-7.08, 6.43, 20.97], [-3.54, 5.73, 23.01], [-3.54, 9.29, 23.01], [-5.31, 8.6, 24.03], [-5.31, 6.43, 24.03], [-5.28, 5.71, 26.05], [-5.25, 9.31, 26.07], [-7.06, 8.63, 26.97], [-7.07, 6.46, 27.02], [-3.53, 5.69, 29.23], [-3.49, 9.26, 29.27], [-5.37, 8.6, 29.98], [-5.6, 6.48, 30.35], [-1.77, 5.55, 7.98], [-5.31, 3.54, 7.69], [-3.54, 8.6, 8.62], [-3.54, 6.45, 8.71], [-0.0, 5.71, 10.81], [-3.54, 3.56, 10.74], [-5.31, 2.89, 11.76], [-1.77, 6.44, 11.77], [-1.77, 5.73, 13.81], [-5.31, 3.57, 13.81], [-3.54, 8.6, 14.84], [-3.54, 6.43, 14.84], [-0.0, 5.73, 16.88], [-3.54, 3.57, 16.88], [-5.31, 2.87, 17.9], [-1.77, 6.43, 17.9], [-1.77, 5.73, 19.95], [-5.31, 3.57, 19.95], [-3.54, 8.6, 20.97], [-3.54, 6.43, 20.97], [-0.0, 5.73, 23.01], [-3.54, 3.57, 23.01], [-5.31, 2.87, 24.03], [-1.77, 6.43, 24.03], [-1.79, 5.74, 26.11], [-5.34, 3.55, 26.07], [-3.52, 8.55, 27.12], [-3.59, 6.41, 27.16], [-0.03, 5.74, 29.29], [-3.59, 3.58, 28.98], [-1.61, 8.45, 30.22], [-1.83, 6.4, 30.16], [-8.85, 5.55, 7.98], [1.77, 3.54, 7.69], [-0.0, 2.88, 8.62], [-0.0, 0.72, 8.71], [-7.08, 5.71, 10.81], [-7.08, 9.28, 10.74], [1.77, 2.89, 11.76], [-8.85, 6.44, 11.77], [-8.85, 5.73, 13.81], [1.77, 3.57, 13.81], [0.0, 2.87, 14.84], [0.0, 0.7, 14.84], [-7.08, 5.73, 16.88], [-7.08, 9.29, 16.88], [1.77, 2.87, 17.9], [-8.85, 6.43, 17.9], [-8.85, 5.73, 19.95], [1.77, 3.57, 19.95], [0.0, 2.87, 20.97], [0.0, 0.7, 20.97], [-7.08, 5.73, 23.01], [-7.08, 9.29, 23.01], [1.77, 2.87, 24.03], [-8.85, 6.43, 24.03], [-8.87, 5.75, 26.06], [1.75, 3.6, 26.08], [-0.02, 2.93, 27.13], [0.05, 0.77, 27.13], [-7.06, 5.66, 28.96], [-7.0, 9.46, 28.94], [-8.75, 8.73, 29.94], [-8.6, 6.53, 30.26], [1.77, 5.55, 7.98], [-1.77, 3.54, 7.69], [-3.54, 2.88, 8.62], [-0.0, 6.45, 8.71], [-7.08, 11.44, 10.81], [-0.0, 3.56, 10.74], [-1.77, 2.89, 11.76], [1.77, 6.44, 11.77], [1.77, 5.73, 13.81], [-1.77, 3.57, 13.81], [-3.54, 2.87, 14.84], [0.0, 6.43, 14.84], [-0.0, 0.01, 16.88], [-0.0, 3.57, 16.88], [-1.77, 2.87, 17.9], [1.77, 6.43, 17.9], [1.77, 5.73, 19.95], [-1.77, 3.57, 19.95], [-3.54, 2.87, 20.97], [0.0, 6.43, 20.97], [-0.0, 0.01, 23.01], [-0.0, 3.57, 23.01], [-1.77, 2.87, 24.03], [1.77, 6.43, 24.03], [1.78, 5.77, 26.11], [-1.78, 3.57, 26.07], [-3.55, 2.81, 27.03], [-0.01, 6.37, 27.13], [0.03, 0.16, 29.22], [-0.05, 3.53, 29.29], [-1.94, 2.75, 30.19], [1.8, 6.39, 30.14], [-6.69, 11.18, 56.31], [-3.7, 7.64, 56.09], [-3.75, 9.56, 55.86], [3.4, 5.65, 54.58], [-3.52, 6.05, 54.91], [-5.08, 9.71, 54.37], [1.93, 4.25, 54.32], [-1.21, 4.15, 54.28], [-5.92, 4.01, 54.42], [-9.29, 6.75, 53.75], [-1.5, 1.13, 53.9], [-2.13, 6.85, 53.79], [-4.92, 6.74, 53.69], [-7.07, 7.99, 53.54], [-3.57, 2.56, 53.66], [-7.12, 5.62, 52.67], [-5.32, 8.46, 52.83], [-8.82, 8.55, 52.89], [-0.04, 5.64, 52.85], [-1.78, 2.9, 52.96], [-1.77, 8.55, 52.87], [0.03, 3.08, 52.19], [-3.56, 8.85, 52.12], [2.09, 4.49, 51.79], [-5.79, 10.2, 51.98], [-4.96, 4.52, 51.95], [-2.13, 4.53, 51.86], [-2.21, 1.72, 51.37], [-8.42, 7.38, 51.3], [-5.7, 7.36, 51.25], [-1.37, 7.4, 51.31], [-7.11, 10.98, 50.71], [-3.54, 5.26, 50.73], [-0.01, 5.49, 50.12], [-7.09, 5.49, 50.12], [-7.08, 7.44, 49.85], [-0.0, 7.44, 49.85], [-7.07, 9.38, 49.58], [-3.53, 3.66, 49.58], [-0.01, 3.89, 48.95], [-7.09, 3.89, 48.95], [-8.44, 7.48, 48.41], [-2.2, 1.75, 48.4], [-1.36, 7.48, 48.41], [-5.74, 7.48, 48.4], [1.4, 4.61, 47.76], [-1.4, 4.62, 47.76], [-5.68, 4.61, 47.76], [-8.48, 4.62, 47.76], [0.0, 0.28, 47.58], [-3.54, 6.0, 47.58], [-7.08, 9.19, 46.85], [-8.85, 6.33, 46.86], [1.77, 6.33, 46.86], [-3.54, 3.47, 46.85], [-1.77, 6.33, 46.86], [-5.31, 6.33, 46.86], [-0.0, 6.65, 46.13], [-7.08, 6.65, 46.13], [-1.4, 2.32, 45.96], [1.4, 2.31, 45.96], [-4.94, 8.04, 45.96], [-2.14, 8.04, 45.96], [-2.18, 5.18, 45.3], [2.19, 5.18, 45.31], [-9.26, 5.18, 45.3], [-4.89, 5.18, 45.31], [0.01, 3.04, 44.76], [-3.53, 8.77, 44.76], [-3.55, 3.28, 44.13], [-7.09, 9.0, 44.13], [-7.08, 10.95, 43.86], [-3.54, 5.22, 43.86], [0.01, 1.45, 43.6], [-3.53, 7.17, 43.6], [-0.01, 7.4, 42.97], [-7.09, 7.4, 42.97], [2.18, 5.27, 42.42], [-2.2, 5.26, 42.42], [-4.9, 5.27, 42.42], [-9.28, 5.26, 42.42], [-2.14, 2.4, 41.77], [-1.4, 8.13, 41.77], [-5.68, 8.12, 41.77], [-8.48, 8.13, 41.77], [0.0, 3.79, 41.6], [-3.54, 9.51, 41.6], [-0.0, 1.26, 40.87], [1.77, 4.12, 40.87], [-1.77, 4.12, 40.87], [-3.54, 6.98, 40.87], [-5.31, 4.12, 40.87], [-5.31, 9.84, 40.87], [-3.54, 4.44, 40.14], [-7.08, 10.16, 40.14], [-1.4, 5.83, 39.97], [1.4, 5.82, 39.97], [-8.48, 5.83, 39.97], [-5.68, 5.82, 39.97], [-2.18, 8.69, 39.32], [-1.35, 2.97, 39.32], [1.36, 2.96, 39.32], [-4.89, 8.69, 39.32], [0.01, 6.55, 38.78], [-7.07, 6.55, 38.78], [-3.55, 6.79, 38.15], [-0.01, 1.06, 38.15], [-0.0, 3.01, 37.88], [-3.54, 8.73, 37.88], [-0.03, 4.95, 37.62], [-7.06, 4.97, 37.59], [-3.6, 5.21, 36.96], [-7.07, 10.89, 37.04], [-1.33, 3.02, 36.42], [-2.25, 8.76, 36.38], [-4.92, 8.8, 36.45], [1.4, 3.04, 36.48], [-2.18, 5.94, 35.86], [-4.94, 5.98, 35.7], [-9.26, 5.91, 35.75], [2.11, 5.89, 35.97], [-0.01, 7.36, 35.6], [-7.1, 7.31, 35.59], [-0.09, 4.83, 34.88], [-1.76, 1.82, 34.88], [-1.78, 7.59, 34.77], [-7.07, 4.78, 35.01], [-5.35, 7.72, 34.83], [-8.87, 7.65, 34.91], [-3.6, 8.04, 34.08], [0.01, 2.2, 34.15], [-4.99, 3.66, 33.96], [-2.09, 3.54, 33.95], [2.05, 3.61, 33.93], [-5.79, 9.45, 33.99], [-5.83, 6.51, 33.27], [-1.32, 6.31, 33.45], [1.61, 6.17, 33.49], [-8.44, 6.45, 33.27], [-3.48, 4.6, 33.04], [-7.33, 10.55, 33.06], [-7.14, 6.76, 31.83], [-3.53, 3.22, 31.61], [-7.17, 8.7, 31.58]], "relaxed_positions_A": [[-5.31, 5.55, 7.98], [-5.31, 9.26, 7.69], [-7.08, 8.6, 8.62], [-7.08, 6.45, 8.71], [-3.54, 5.71, 10.81], [-3.54, 9.28, 10.74], [-5.31, 8.61, 11.76], [-5.31, 6.44, 11.77], [-5.31, 5.73, 13.81], [-5.31, 9.29, 13.81], [-7.08, 8.6, 14.84], [-7.08, 6.43, 14.84], [-3.54, 5.73, 16.88], [-3.54, 9.29, 16.88], [-5.31, 8.6, 17.9], [-5.31, 6.43, 17.9], [-5.31, 5.73, 19.95], [-5.31, 9.29, 19.95], [-7.08, 8.6, 20.97], [-7.08, 6.43, 20.97], [-3.54, 5.73, 23.01], [-3.54, 9.29, 23.01], [-5.31, 8.6, 24.03], [-5.31, 6.43, 24.03], [-5.29, 5.71, 26.05], [-5.25, 9.31, 26.07], [-7.07, 8.63, 26.97], [-7.07, 6.46, 27.01], [-3.57, 5.69, 29.27], [-3.5, 9.26, 29.29], [-5.39, 8.61, 29.99], [-5.6, 6.48, 30.33], [-1.77, 5.55, 7.98], [-5.31, 3.54, 7.69], [-3.54, 8.6, 8.62], [-3.54, 6.45, 8.71], [-0.0, 5.71, 10.81], [-3.54, 3.56, 10.74], [-5.31, 2.89, 11.76], [-1.77, 6.44, 11.77], [-1.77, 5.73, 13.81], [-5.31, 3.57, 13.81], [-3.54, 8.6, 14.84], [-3.54, 6.43, 14.84], [0.0, 5.73, 16.88], [-3.54, 3.57, 16.88], [-5.31, 2.87, 17.9], [-1.77, 6.43, 17.9], [-1.77, 5.73, 19.95], [-5.31, 3.57, 19.95], [-3.54, 8.6, 20.97], [-3.54, 6.43, 20.97], [0.0, 5.73, 23.01], [-3.54, 3.57, 23.01], [-5.31, 2.87, 24.03], [-1.77, 6.43, 24.03], [-1.8, 5.73, 26.11], [-5.34, 3.55, 26.07], [-3.52, 8.55, 27.14], [-3.6, 6.41, 27.17], [-0.04, 5.73, 29.28], [-3.6, 3.58, 28.98], [-1.62, 8.45, 30.23], [-1.84, 6.39, 30.15], [-8.85, 5.55, 7.98], [1.77, 3.54, 7.69], [0.0, 2.88, 8.62], [-0.0, 0.72, 8.71], [-7.08, 5.71, 10.81], [-7.08, 9.28, 10.74], [1.77, 2.89, 11.76], [-8.85, 6.44, 11.77], [-8.85, 5.73, 13.81], [1.77, 3.57, 13.81], [0.0, 2.87, 14.84], [0.0, 0.7, 14.84], [-7.08, 5.73, 16.88], [-7.08, 9.29, 16.88], [1.77, 2.87, 17.9], [-8.85, 6.43, 17.9], [-8.85, 5.73, 19.95], [1.77, 3.57, 19.95], [0.0, 2.87, 20.97], [0.0, 0.7, 20.97], [-7.08, 5.73, 23.01], [-7.08, 9.29, 23.01], [1.77, 2.87, 24.03], [-8.85, 6.43, 24.03], [-8.87, 5.75, 26.06], [1.74, 3.6, 26.07], [-0.03, 2.93, 27.14], [0.05, 0.77, 27.13], [-7.07, 5.67, 28.95], [-7.02, 9.45, 28.93], [-8.75, 8.72, 29.97], [-8.59, 6.52, 30.26], [1.77, 5.55, 7.98], [-1.77, 3.54, 7.69], [-3.54, 2.88, 8.62], [-0.0, 6.45, 8.71], [-7.08, 11.44, 10.81], [-0.0, 3.56, 10.74], [-1.77, 2.89, 11.76], [1.77, 6.44, 11.77], [1.77, 5.73, 13.81], [-1.77, 3.57, 13.81], [-3.54, 2.87, 14.84], [0.0, 6.43, 14.84], [0.0, 0.01, 16.88], [0.0, 3.57, 16.88], [-1.77, 2.87, 17.9], [1.77, 6.43, 17.9], [1.77, 5.73, 19.95], [-1.77, 3.57, 19.95], [-3.54, 2.87, 20.97], [0.0, 6.43, 20.97], [0.0, 0.01, 23.01], [0.0, 3.57, 23.01], [-1.77, 2.87, 24.03], [1.77, 6.43, 24.03], [1.78, 5.77, 26.12], [-1.78, 3.56, 26.07], [-3.56, 2.81, 27.04], [-0.02, 6.37, 27.12], [0.03, 0.15, 29.24], [-0.06, 3.53, 29.29], [-1.95, 2.76, 30.2], [1.78, 6.39, 30.14], [-6.67, 11.19, 56.3], [-3.68, 7.65, 56.09], [-3.74, 9.57, 55.86], [3.41, 5.66, 54.58], [-3.5, 6.06, 54.91], [-5.06, 9.72, 54.37], [1.94, 4.26, 54.31], [-1.2, 4.17, 54.28], [-5.9, 4.02, 54.42], [-9.28, 6.76, 53.75], [-1.49, 1.14, 53.9], [-2.12, 6.86, 53.79], [-4.9, 6.75, 53.69], [-7.06, 8.0, 53.53], [-3.56, 2.57, 53.66], [-7.11, 5.63, 52.67], [-5.31, 8.47, 52.83], [-8.81, 8.56, 52.88], [-0.02, 5.65, 52.85], [-1.76, 2.91, 52.96], [-1.75, 8.56, 52.87], [0.05, 3.09, 52.19], [-3.55, 8.86, 52.12], [2.11, 4.5, 51.79], [-5.77, 10.21, 51.98], [-4.94, 4.53, 51.95], [-2.12, 4.55, 51.86], [-2.2, 1.73, 51.37], [-8.41, 7.39, 51.3], [-5.69, 7.37, 51.25], [-1.35, 7.42, 51.31], [-7.1, 11.0, 50.71], [-3.53, 5.27, 50.73], [0.0, 5.5, 50.12], [-7.08, 5.5, 50.12], [-7.07, 7.45, 49.85], [0.01, 7.45, 49.85], [-7.06, 9.39, 49.58], [-3.52, 3.67, 49.58], [0.01, 3.9, 48.95], [-7.07, 3.9, 48.95], [-8.43, 7.5, 48.41], [-2.18, 1.77, 48.4], [-1.34, 7.5, 48.41], [-5.72, 7.49, 48.4], [1.41, 4.62, 47.76], [-1.38, 4.63, 47.76], [-5.67, 4.62, 47.76], [-8.47, 4.63, 47.76], [0.01, 0.29, 47.58], [-3.53, 6.02, 47.58], [-7.07, 9.2, 46.85], [-8.84, 6.34, 46.86], [1.78, 6.34, 46.86], [-3.53, 3.48, 46.85], [-1.76, 6.34, 46.86], [-5.3, 6.34, 46.86], [0.01, 6.66, 46.13], [-7.07, 6.66, 46.13], [-1.38, 2.33, 45.95], [1.41, 2.33, 45.96], [-4.92, 8.06, 45.95], [-2.13, 8.05, 45.96], [-2.17, 5.19, 45.3], [2.21, 5.19, 45.31], [-9.25, 5.19, 45.3], [-4.87, 5.19, 45.31], [0.02, 3.06, 44.76], [-3.52, 8.78, 44.76], [-3.54, 3.29, 44.13], [-7.08, 9.01, 44.13], [-7.07, 10.96, 43.86], [-3.53, 5.23, 43.86], [0.02, 1.46, 43.6], [-3.52, 7.18, 43.6], [0.01, 7.41, 42.96], [-7.07, 7.41, 42.96], [2.2, 5.28, 42.42], [-2.18, 5.28, 42.42], [-4.88, 5.28, 42.42], [-9.26, 5.28, 42.42], [-2.13, 2.41, 41.77], [-1.38, 8.14, 41.77], [-5.67, 8.13, 41.77], [-8.47, 8.14, 41.77], [0.01, 3.8, 41.6], [-3.53, 9.53, 41.6], [0.01, 1.27, 40.87], [1.78, 4.13, 40.87], [-1.76, 4.13, 40.87], [-3.53, 6.99, 40.87], [-5.3, 4.13, 40.87], [-5.3, 9.85, 40.87], [-3.53, 4.45, 40.14], [-7.07, 10.18, 40.14], [-1.38, 5.84, 39.97], [1.41, 5.84, 39.97], [-8.46, 5.84, 39.97], [-5.67, 5.84, 39.97], [-2.17, 8.7, 39.32], [-1.33, 2.98, 39.32], [1.37, 2.98, 39.32], [-4.87, 8.7, 39.32], [0.02, 6.57, 38.78], [-7.06, 6.57, 38.78], [-3.54, 6.8, 38.14], [0.0, 1.07, 38.14], [0.01, 3.02, 37.88], [-3.53, 8.75, 37.88], [-0.02, 4.96, 37.62], [-7.06, 4.97, 37.6], [-3.57, 5.22, 36.98], [-7.07, 10.9, 37.05], [-1.31, 3.03, 36.41], [-2.24, 8.76, 36.37], [-4.91, 8.79, 36.44], [1.41, 3.03, 36.48], [-2.18, 5.94, 35.85], [-4.93, 5.97, 35.71], [-9.28, 5.91, 35.73], [2.11, 5.91, 35.99], [0.0, 7.38, 35.59], [-7.09, 7.31, 35.57], [-0.06, 4.84, 34.89], [-1.74, 1.83, 34.88], [-1.77, 7.6, 34.76], [-7.06, 4.78, 35.01], [-5.33, 7.71, 34.84], [-8.87, 7.65, 34.9], [-3.59, 8.02, 34.08], [0.03, 2.21, 34.14], [-5.0, 3.66, 33.94], [-2.08, 3.54, 33.94], [2.08, 3.61, 33.94], [-5.76, 9.44, 33.98], [-5.82, 6.5, 33.26], [-1.29, 6.33, 33.44], [1.65, 6.16, 33.51], [-8.43, 6.44, 33.27], [-3.47, 4.6, 33.05], [-7.29, 10.55, 33.08], [-7.14, 6.75, 31.83], [-3.53, 3.25, 31.61], [-7.16, 8.68, 31.58]], "largest_force_eV_per_A": 0.069}, "notes_on_the_results": {"warnings": ["r²SCAN all but closes InN's gap, so its edges are less sure.", "In the slab of LaSb₅O₁₂, the elements' potentials have shifted from the bulk's by amounts that differ by 0.36 eV, and their mean places its edges.", "Alone, the slab of LaSb₅O₁₂ has states deep in its gap, as a face that isn't fully reconstructed does. Its bare levels, the dipole and the work may therefore be far from a real surface's, and so may the line-up where the crystals hardly bond.", "Alone, the slab of LaSb₅O₁₂ has rearranged, moving an atom of O by 2.2 Å. Its bare levels are that slab's, and the work is measured against it."]}, "run_times": ["structure search with the learned potential PET-MAD and D3 (272 atoms): 837 s on 16 vCPUs (Intel Xeon).", "r²SCAN+rVV10 potentials and edges of a bulk crystal in our DFT code, 2 runs (4 to 18 atoms): 4 to 7 s each on 16 vCPUs (AMD EPYC).", "HSE06 band edges of a bulk crystal in our DFT code, 2 runs (4 to 18 atoms): 6 to 17 s each on 16 vCPUs (AMD EPYC).", "r²SCAN+rVV10 relaxation of a slab in our DFT code, 3 runs (128 to 272 atoms): 188 to 1,369 s each on 16 vCPUs (AMD EPYC, Intel Xeon).", "r²SCAN+rVV10 single point of a slab in our DFT code, 3 runs (128 to 272 atoms): 76 to 984 s each on 16 vCPUs (AMD EPYC, Intel Xeon)."]}